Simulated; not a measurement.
{"property": "structure and energy of a dislocation's core", "host": "CdTe", "host_structure": "zinc-blende", "dislocation": "perfect 60° dislocation", "burgers_vector": "1/2⟨110⟩, 4.64 Å long", "line": "⟨110⟩", "glide_plane": "{111}", "form": "glide set, with a 5/7 ring and a single period (rings as seen along the line)", "series": "The perfect 60° dislocation by host and by form, and the dislocations of CdTe.", "cell": "A periodic cell of 288 atoms, 9.3 Å long along the line, has two straight dislocations of opposite sign. Each lies 22 Å from the nearest other, and the cell was strained to cancel its mean stress, except along the line. They were begun undissociated, and the cell is too small for widely split partials. The two cores are chemically unlike, and can carry opposite charges, which shifts each one's electrostatic potential.", "method": "Plane-wave PAW DFT, at 0 K, with no vibrations or spin–orbit coupling. Every run has a cutoff of 330 eV (the middle of its fade, and below the program's default for many elements), with the DFT code's larger frozen core for Cd and Te, and Gaussian smearing of 0.01 eV. r²SCAN relaxed the structures, at its own lattice. The values in HSE06 and a dielectric-dependent r²SCAN hybrid (13.3% exact exchange, which is 1/ε∞ in r²SCAN) are single points on those. Each supercell's energy follows the DFT code's search for lower electronic states, magnetic ones included. Forces are under 0.005 eV/Å on a 1×1×2 k-mesh that is shifted by a quarter step. The final energies and bands are on Γ-centred meshes, of 1×1×6 in r²SCAN, and 1×1×4 in HSE06 and the dielectric-dependent r²SCAN hybrid.", "search": "Classical potentials, fitted to other crystals of this sort or to this one, relaxed 9527 starts from elasticity, some after heating. DFT relaxed 4 of their low or well-known forms. The learned potential PET-MAD then relaxed 480 random leaps from the lowest, and DFT relaxed 4 of its other forms. Only neutral, stoichiometric cells of this period were tried.", "definition": "Energies are for each Å of one dislocation, as the mean of the two. The excess is over the same atoms in the perfect crystal, and depends on this cell. The core's energy is that less the array's anisotropic elastic energy, such that a lone dipole of width d along x has 2 E_core + 2 K ln(d/b). So it depends on the choice of b as the core's radius. The excess volume is the cell's over the crystal's for the same atoms, at the crystal's length along the line. Forms are compared by the core's energy, with r²SCAN's elastic energies in every method.", "known_errors": "This kind of calculation missed its check against measurements. Only 4 of 11 HSE06 level depths were within a factor of 1.5 (median error 61%), and those of partials in CdTe, ZnSe and GaN, which charge each other in these cells, were 680–850% too deep. r²SCAN matched 9 of 11 imaged forms, no better than guessing, missing AlN's edge and GaN's mixed core. Two spacings in CdTe were 1% and 11% too wide. Energies and bond lengths are unchecked. For the lowest forms of 12 partials and Lomer dislocations, a cell with 1.8 times the atoms changed the core's energy by 0.005 eV/Å (2%) on average, and the array's HSE06 gap by 0.05 eV (5%). Split and metallic cores can change several times as much. In 19 random cases, twice as many leaps from another seed found a lower form twice, by up to 0.015 eV/Å (4%), and once missed the first search's, by 0.07 eV/Å (12%). In 58 tests of r²SCAN, PBEsol and RPBE on small cells, these settings gave forces within 0.5% of those at 600 eV with the default cores.", "excess_energy_eV_per_ang": {"r²SCAN": 0.572, "HSE06": 0.598, "dielectric-dependent r²SCAN hybrid": 0.601}, "in_r²SCAN": {"core_energy_eV_per_ang": 0.277, "elastic_energy_eV_per_ang": 0.295, "prefactor_K_eV_per_ang": 0.21, "excess_volume_ang3_per_ang": -1.5, "crystal": {"lattice_ang": {"a": 6.558}, "stiffness_GPa": {"C11": 52, "C12": 35, "C44": 20}}}, "forms": {"energy_over_r²SCAN's_lowest_form_eV_per_ang": {"Cd core: a bonding that the learned potential proposed; Te core: a bonding that the learned potential proposed, split or spread over 10 Å": {"r²SCAN": 0.0, "HSE06": 0.0, "dielectric-dependent r²SCAN hybrid": 0.0}, "another bonding, which relaxed from the start 'glide set, with a 5/7 ring and its core atoms paired along the line' (rings as seen along the line)": {"r²SCAN": 0.02, "HSE06": 0.019, "dielectric-dependent r²SCAN hybrid": 0.021}, "glide set, with a 5/7 ring and a single period (rings as seen along the line)": {"HSE06": 0.04, "dielectric-dependent r²SCAN hybrid": 0.04}}, "caution": "Some of these results are doubtful; see the notes after them.", "starts_that_gave_no_form_of_their_own": {"shuffle set, with a fivefold column": "The two dislocations glided towards each other.", "shuffle set, reconstructed": "The two dislocations glided towards each other."}, "notes_on_the_results": {"caution": ["The forms' two cores ended from 23 to 26 Å apart along x. The elastic term makes up for that only roughly: one 60° core of Si differed by 0.06 eV/Å (18%) between 17 and 21 Å."]}}, "Kohn_Sham_levels": {"about": "In eV above the perfect crystal's valence edge, as the potential at the atoms farthest from the cores places it, and at the mesh's k-points. They include the shifts from the array's strain. Where has_gap is false, bands overlap or are partly filled. bands has up to four filled and four empty ones that reach into the gap (in a magnetic cell each is one spin's), each as its lowest and highest level, its filling, and at its end nearest mid-gap its shares within 2.3 bonds of the Cd core and the Te core (where an even spread gives 0.11).", "r²SCAN": {"crystal's_gap": 1.17, "highest_filled_level": 0.72, "lowest_empty_level": 1.08, "has_gap": true}, "HSE06": {"crystal's_gap": 1.52, "highest_filled_level": 0.83, "lowest_empty_level": 1.44, "has_gap": true, "bands": [[0.03, 0.18, 1.0, 0.39, 0.02], [0.03, 0.32, 1.0, 0.54, 0.0], [0.51, 0.74, 1.0, 0.91, 0.0], [0.74, 0.83, 1.0, 0.86, 0.0], [1.44, 1.66, 0.0, 0.11, 0.21]]}, "dielectric-dependent r²SCAN hybrid": {"crystal's_gap": 1.82, "highest_filled_level": 0.82, "lowest_empty_level": 1.69, "has_gap": true}}, "structure_in_r²SCAN": {"about": "z is along the line, and y normal to {111}. The atoms nearest to a core are given as element, x, y and z in Å from its middle, and Löwdin charge in e (less the cell's mean). Atoms count as bonded within 1.2 times the crystal's bond, and like ones that share no unlike neighbour within 1.22 times their covalent radii's sum and 1.4 bonds (1.5 if both lack a neighbour). A core is named after the element of most of its oddly bonded atoms.", "cell_ang": [[21.82, -22.75, -1.07], [26.17, 22.75, 0.37], [0.0, 0.0, 9.27]], "Cd core": {"period_ang": 4.64, "in_9.27_ang_of_line": {"rings_of_3_4_5_or_7_atoms": {"5": 2, "7": 6}, "atoms_without_their_four_usual_neighbours": {"Cd bonded to 1 Cd and 2 Te": 2, "Cd bonded to 1 Cd and 3 Te": 2}}, "shortest_and_longest_bonds_ang": {"Cd–Te": [2.78, 3.03], "Cd–Cd": [2.65, 2.65]}, "least_and_greatest_bond_angle_deg": [91, 150], "least_and_greatest_Voronoi_volume_percent_over_the_crystal's": [-5.3, 13.1], "electron's_potential_energy_around_it_over_the_far_atoms'_eV": 0.21, "atoms": ["Cd -0.08 0.85 3.05 0.57", "Cd -0.08 0.85 7.69 0.57", "Cd 2.42 0.70 3.90 0.82", "Cd 2.42 0.70 8.54 0.82", "Te -2.54 -0.39 7.08 -1.11", "Te -2.54 -0.39 2.44 -1.11", "Cd -1.58 -3.08 2.94 1.06", "Cd -1.58 -3.08 7.58 1.06", "Te -0.58 3.45 1.74 -1.14", "Te -0.58 3.45 6.38 -1.14", "Te 3.76 -0.36 6.13 -1.11", "Te 3.76 -0.36 1.49 -1.11", "Te 0.02 -3.83 0.68 -1.05", "Te 0.01 -3.83 5.31 -1.05", "Cd -3.86 0.62 4.72 1.08", "Cd -3.86 0.62 0.08 1.08", "Cd 2.92 -3.04 5.67 1.07", "Cd 2.92 -3.04 1.03 1.07", "Te 3.30 3.47 3.98 -1.13", "Te 3.30 3.47 8.61 -1.13", "Cd -1.77 4.48 4.04 1.08", "Cd -1.77 4.48 8.68 1.08", "Cd 2.04 4.44 1.67 1.09", "Cd 2.04 4.44 6.31 1.09"]}, "Te core": {"period_ang": 4.64, "in_9.27_ang_of_line": {"rings_of_3_4_5_or_7_atoms": {"5": 2, "7": 6}, "atoms_without_their_four_usual_neighbours": {"Te bonded to 2 Cd and 1 Te": 2, "Te bonded to 3 Cd and 1 Te": 2}}, "shortest_and_longest_bonds_ang": {"Cd–Te": [2.77, 3.01], "Te–Te": [2.81, 2.81]}, "least_and_greatest_bond_angle_deg": [83, 134], "least_and_greatest_Voronoi_volume_percent_over_the_crystal's": [-5.6, 9.8], "electron's_potential_energy_around_it_over_the_far_atoms'_eV": -0.19, "atoms": ["Te 0.17 -0.04 4.95 -0.56", "Te 0.17 -0.04 0.31 -0.56", "Te -2.28 -0.13 3.59 -0.63", "Te -2.28 -0.13 8.23 -0.63", "Cd 2.46 1.07 3.70 1.06", "Cd 2.46 1.07 8.34 1.06", "Cd 0.74 -2.83 0.47 1.08", "Cd 0.74 -2.83 5.11 1.08", "Cd -3.34 1.25 1.21 1.06", "Cd -3.34 1.25 5.84 1.06", "Te 3.84 0.02 1.53 -1.06", "Te 3.84 0.02 6.17 -1.06", "Cd -2.98 -2.94 3.27 1.08", "Cd -2.98 -2.94 7.91 1.08", "Te 2.03 -3.76 7.42 -1.08", "Te 2.03 -3.76 2.78 -1.08", "Te 1.88 3.86 8.33 -1.07", "Te 1.88 3.86 3.70 -1.07", "Te -1.79 -3.94 0.93 -1.10", "Te -1.79 -3.94 5.57 -1.10", "Te -2.44 3.92 1.31 -1.05", "Te -2.44 3.92 5.94 -1.05", "Cd 0.42 4.73 1.36 1.07", "Cd 0.42 4.73 6.00 1.07", "Cd 4.58 -2.69 2.32 1.08", "Cd 4.58 -2.69 6.96 1.08"]}}, "run_times": ["r²SCAN relaxations of a clean dipole's atoms and cell, in the DFT code, 5 runs (288 atoms): 61 to 107 s each on one H200.", "r²SCAN single point of a clean dipole, with a search for lower electronic states, in the DFT code (288 atoms): 40 s on one H100.", "HSE06 single point of a clean dipole, with a search for lower electronic states, in the DFT code (288 atoms): 68 s on one H100.", "dielectric-dependent r²SCAN hybrid single point of a clean dipole, with a search for lower electronic states, in the DFT code (288 atoms): 88 s on one H200.", "r²SCAN relaxations of a clean dipole's atoms and cell, in the DFT code, 3 runs (288 atoms): 56 to 94 s each on one H100.", "a search for other forms of the cores, with the learned potential PET-MAD, 3 runs (288 atoms): 412 to 705 s each on 16 vCPUs (AMD EPYC, Intel Xeon).", "r²SCAN single point of the perfect supercell, with a search for lower electronic states, in the DFT code (288 atoms): 30 s on one H200.", "HSE06 single point of the perfect supercell, with a search for lower electronic states, in the DFT code (288 atoms): 41 s on one H200.", "dielectric-dependent r²SCAN hybrid single point of the perfect supercell, with a search for lower electronic states, in the DFT code (288 atoms): 60 s on one H200."]}